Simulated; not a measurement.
{"formula": "Ba2Cu2CmNbO8", "space_group": "P4/mmm", "property": "magnetic ground state among collinear orders", "method": {"name": "r²SCAN", "program": "dft", "known_error": "On compounds of Ce, Yb and the actinides in our tests, it told rightly whether a magnet has a net moment or is an antiferromagnet in 29 of 41, and gave moments to 30 of 43 that have no magnetic order."}, "notes": ["The moments are spins alone, and a site's is that within a sphere whose radius is about 0.4 of its atom's shortest bond.", "The values with spin–orbit coupling rest on a further run, with no atom moved and the spins started along c. All the others leave it out.", "Nearly all the compounds of Cm from which the hull is built are copies of like elements' compounds, so a missing competing phase is likelier than usual.", "The ground state's band edges weren't searched for again with spin–orbit coupling, so its gap with that may be too wide. The ground state's two gaps alone don't show whether spin–orbit coupling has inverted the bands.", "With spin–orbit coupling a gap in r²SCAN is usually too narrow, unless the bands are inverted, so it needn't be nearer the real one than the gap without."], "caution": "Some of these results are doubtful; see the notes after them.", "structure": {"cell": {"a": 3.955, "c": 11.98}, "sites": [["Ba", "2g", 0, 0, 0.3044], ["Cu", "2h", 0.5, 0.5, 0.1383], ["Cm", "1a", 0, 0, 0], ["Nb", "1d", 0.5, 0.5, 0.5], ["O", "2e", 0, 0.5, 0.5], ["O", "2h", 0.5, 0.5, 0.3361], ["O", "4i", 0, 0.5, 0.1251]], "relaxed_in": "r²SCAN", "starting_structure": "a guess, made by putting other elements into another crystal's structure, with its cell estimated from like compounds, by learned potentials and a fit to DFT's volumes"}, "values": {"magnetic_order": "antiferromagnetic", "kind_of_order_is_decided_in_this_method": true, "net_moment_μB_per_formula_unit": 0.0, "site_moments_μB": {"Cu": [0.51, -0.51], "Cm": [6.5, -6.5]}, "with_spin_orbit": {"sizes_of_spin_moments_μB": {"Cu": 0.5, "Cm": 6.31}}, "without_it_on_the_same_k_points": {"sizes_of_spin_moments_μB": {"Cu": 0.5, "Cm": 6.5}}, "list_of_orders": [{"order": "the ground state's order (spins opposed in half of the Cm–Cu pairs at 3.25 Å, all of the Cu–Cu pairs at 3.31 Å, all at 3.96 Å, all of the Cm–Cm pairs at 3.96 Å and all of the Cu–Cu pairs at 8.67 Å)", "energy_meV_per_magnetic_atom": -50}, {"order": "spins opposed in half of the Cm–Cu pairs at 3.25 Å, all of the Cu–Cu pairs at 3.31 Å, all at 3.96 Å, all of the Cm–Cm pairs at 3.96 Å and none of the Cu–Cu pairs at 8.67 Å", "energy_meV_per_magnetic_atom": -50}, {"order": "spins opposed in half of the Cm–Cu pairs at 3.25 Å, none of the Cu–Cu pairs at 3.31 Å, all at 3.96 Å, all of the Cm–Cm pairs at 3.96 Å and all of the Cu–Cu pairs at 8.67 Å", "energy_meV_per_magnetic_atom": -46}, {"order": "parallel spins (0.2 μB on Cu)", "energy_meV_per_magnetic_atom": 0}]}, "ground_state": {"method": "r²SCAN", "program": "dft", "energy_above_hull_meV_per_atom": 0}, "notes_on_the_results": {"notes": ["By their coarse meshes of k-points, the list's energies can be several meV off.", "Spins are opposed in half of the Cm–Cu pairs at 3.25 Å and in all of the Cu–Cu pairs at 3.31 Å. The pairs that O bridges at over 140° are Cu–O–Cu at 3.96 Å (171°), all opposed.", "This is the lowest state found from 13 collinear starts. The list's distances and energies, per Cu or Cm atom, are from rougher runs with fewer k-points, on the structure relaxed from parallel spins. With the full k-points, and relaxed only where that promised a gain, this state lies 50 meV per Cu or Cm atom below parallel spins. Relaxing this order promised next to no gain, so its structure is the one to which the parallel start relaxed. The list leaves out further states, from −46 up. In the list, the states at −46 and 0 are metals.", "Without a U, the gap in r²SCAN of a compound with moments on an open d shell can be several times too narrow."]}}